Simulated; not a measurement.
{"formula": "AcMnOTe2", "space_group": "C2/m", "property": "magnetic ground state among collinear orders", "method": {"name": "r²SCAN", "program": "dft", "known_error": "On metals of V to Ni other than oxides and halides in our tests, it told rightly whether a magnet has a net moment or is an antiferromagnet in 82 of 96, made strong magnets' net moments 14% too large on average, and gave moments to 13 of 22 that have no magnetic order."}, "notes": ["The moments are spins alone, and a site's is that within a sphere whose radius is about 0.4 of its atom's shortest bond.", "A label such as Mn1 counts that element's sites, in the structure's order.", "The values with spin–orbit coupling rest on a further run, with no atom moved and the spins started along c. All the others leave it out.", "The polarisation is averaged over about 0.1 eV.", "Moments that are too large can reverse the polarisation's sign, as they do in iron.", "In our tests r²SCAN made most magnetic metals' net moments too large, a few by over half. A weak moment can be several times too large, and even a large one may not be real."], "caution": "Some of these results are doubtful; see the notes after them.", "structure": {"cell": {"a": 12.326, "b": 4.241, "c": 9.363, "beta": 91.44}, "sites": [["Mn", "2a", 0, 0, 0], ["Mn", "2d", 0, 0.5, 0.5], ["Ac", "4i", 0.2259, 0, 0.6724], ["O", "4i", 0.3328, 0, 0.4479], ["Te", "4i", 0.0474, 0, 0.2936], ["Te", "4i", 0.3559, 0, 0.0284]], "relaxed_in": "r²SCAN", "starting_structure": "a guess, made by putting other elements into another crystal's structure, and relaxing or resizing it with learned potentials"}, "values": {"magnetic_order": "ferromagnetic", "kind_of_order_is_decided_in_this_method": true, "net_moment_μB_per_formula_unit": 4.11, "magnetisation_T": 0.39, "site_moments_μB": {"Mn1": 3.94, "Mn2": 3.91, "Te1": -0.03, "Te2": -0.15}, "spin_polarisation_at_fermi_level_percent": 69, "with_spin_orbit": {"sizes_of_spin_moments_μB": {"Mn": 3.93}, "net_spin_moment_μB_per_formula_unit": 4.15}, "without_it_on_the_same_k_points": {"sizes_of_spin_moments_μB": {"Mn": 3.92}, "net_spin_moment_μB_per_formula_unit": 4.11}, "list_of_orders": [{"order": "parallel spins", "energy_meV_per_magnetic_atom": 0}, {"order": "spins opposed in none of the Mn1–Mn1 pairs at 4.24 Å, none of the Mn2–Mn2 pairs at 4.24 Å, none of the Mn1–Mn2 pairs at 5.14 Å and all of the Mn1–Mn1 pairs at 6.52 Å", "energy_meV_per_magnetic_atom": 10.5}, {"order": "spins opposed in none of the Mn1–Mn1 pairs at 4.24 Å, none of the Mn2–Mn2 pairs at 4.24 Å, half of the Mn1–Mn2 pairs at 5.14 Å and none of the Mn1–Mn1 pairs at 6.52 Å", "energy_meV_per_magnetic_atom": 25}, {"order": "spins opposed in all of the Mn1–Mn1 pairs at 4.24 Å, all of the Mn2–Mn2 pairs at 4.24 Å, half of the Mn1–Mn2 pairs at 5.14 Å and half of the Mn1–Mn1 pairs at 6.52 Å", "energy_meV_per_magnetic_atom": 28}]}, "ground_state": {"method": "r²SCAN", "program": "dft", "energy_above_hull_meV_per_atom": 41}, "notes_on_the_results": {"notes": ["By their coarse meshes of k-points, the list's energies can be several meV off.", "This is the lowest state found from ten collinear starts. The list's distances and energies, per Mn, are from rougher runs with fewer k-points, on the structure relaxed from parallel spins. With the two compared states relaxed and with the full k-points, the best other state lies 6.8 meV per Mn higher. The list leaves out further states, from +25 up."]}}